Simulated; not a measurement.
{"material": "P2₁2₁2₁ Ag₂GeO₃(001) on Fm-3m CaF₂(110)", "family": "junctions of semiconductors and insulators", "design": {"substrate": "CaF2", "film": "Ag2GeO3", "fit": 1}, "method": "One abrupt interface between two stoichiometric slabs in vacuum, at 0 K, with the film strained to the substrate. Indices are on the axes of each space group's standard setting. Each crystal was relaxed beforehand in r²SCAN+rVV10 in VASP. The learned potential PET-MAD ranked its faces and endings, and with D3 chose the arrangement, and but for magnetic metals and some other magnets set the film's thinning and inner displacements and each slab's far face, which DFT holds as they are. r²SCAN+rVV10 in our DFT code (PAW, 480 eV, dipole correction) relaxed up to 6 Å on each side of the interface, and the same atoms of each slab alone, for up to three pairs of endings. The values are those of the pair with the highest work of separation less the cost of its two cuts, which is the potential's less what the bare slabs gain in DFT. Band edges are those of the unstrained bulk crystals in HSE06, plus any spin–orbit shift from r²SCAN in VASP, lined up by the atoms' potentials in each slab's middle, and followed to the interface along any field there.", "check_against_measurements": {"summary": "The valence offsets were compared with published measurements on 103 pairs, whatever face was measured, and the conduction offsets on 40, many of them derived from measured gaps. They were 0.91 and 0.93 eV off (root mean square). Half of the valence offsets were within 0.38 eV, but 19 missed by over 1 eV, and the worst by 3.9 eV. Sorted afterwards, those with a face that is said to be made neutral by a partly filled plane, or with a warning of a field, did no better than predicting no change, and those with a gap of over 6 eV were about 1.2 eV off. The work and the dipole are unchecked. About a fifth of the library was added after this comparison: most of its magnets, ordered alloys and semimetals, every crystal of over 24 atoms, and those with Pr, Nd or a noble gas.", "properties": {"valence offset": {"bar": "missed, with a mean error in a change of 0.92 eV, against a bar of 0.35 and 1.76 for predicting no change", "least_change_taken_as_resolved": "0.95 eV"}, "conduction offset": {"bar": "missed, with a mean error in a change of 0.70 eV, against a bar of 0.35 and 1.42 for predicting no change", "least_change_taken_as_resolved": "0.95 eV"}}}, "known_limit": "Our DFT code often warns that a k-mesh, which is shifted off Γ, lacks the crystal's symmetry. For 107 bulk crystals with that warning, the HSE06 gaps were within 0.1 eV of VASP's. Its effect on the slabs is untested.", "warnings": ["Nothing tests how far the two crystals would react in time, or whether this interface could be grown. Other faces, endings or oxygen contents can give very different values."], "substrate": {"formula": "CaF2", "space_group": "Fm-3m", "lattice_lengths_A": [5.427, 5.427, 5.427], "face": "(110)", "cells_in_the_ending": 1, "outer_planes_before_relaxing": "CaF₂, CaF₂ at 1.9 Å", "on_the_relaxed_bare_face": "each element's outermost atom lies at a depth of 0.0 Å for F and 0.2 Å for Ca", "hse06_gap_eV": 9.49, "r2scan_rvv10_gap_without_spin_orbit_coupling_eV": 7.94, "spin_orbit_coupling_included": false, "bare_ionisation_energy_eV": 8.78, "bare_electron_affinity_eV": -0.71}, "film": {"formula": "Ag2GeO3", "space_group": "P2_12_12_1", "lattice_lengths_A": [4.652, 6.931, 10.489], "face": "(001)", "cells_in_the_ending": 1, "outer_planes_before_relaxing": "AgO, Ag at 1.1 Å, GeO₂ at 1.8 Å, GeO₂ at 2.9 Å", "on_the_relaxed_bare_face": "each element's outermost atom lies at a depth of 0.0 Å for O, 0.6 Å for Ag and 1.5 Å for Ge", "note": "The lattice lengths are the unstrained crystal's, and the bare levels the strained film's.", "hse06_gap_eV": 1.24, "r2scan_rvv10_gap_without_spin_orbit_coupling_eV": 0.4, "spin_orbit_coupling_included": true, "bare_ionisation_energy_eV": 6.78, "bare_electron_affinity_eV": 5.54}, "fit": "2 cells of Ag₂GeO₃(001) on 3 of CaF₂(110), with [010] along [1-1-2], in 62.5 Å² and 210 atoms; the film is strained by +1.0% and −4.1% in the plane and +1.8% along its normal", "values": {"valence_offset_eV": 3.92, "conduction_offset_eV": -4.34, "work_of_separation_J_per_m2": 0.92, "shortest_distance_across_A": 2.22, "interface_dipole_eV": 1.91, "alignment": "straddling (type I), with the lower conduction edge in Ag₂GeO₃ and the higher valence edge in Ag₂GeO₃"}, "standard_errors": {}, "definitions": {"valence_offset_eV": "The film's valence edge less the substrate's.", "conduction_offset_eV": "The film's conduction edge less the substrate's.", "work_of_separation_J_per_m2": "The energy to part the interface into two relaxed slabs, with the film still strained.", "shortest_distance_across_A": "The shortest distance between an atom of the substrate and one of the film.", "interface_dipole_eV": "How far joining raises the film's levels against the substrate's, from where a common vacuum level puts them."}, "search": ["the learned potential PET-MAD, with D3's dispersion, relaxed 32 placings, and has a work of separation of 1.00 J/m² for this one", "CaF₂ ends, before relaxing and in one cell of its face, in CaF₂, CaF₂ at 1.9 Å", "Ag₂GeO₃ ends, before relaxing and in one cell of its face, in AgO, Ag at 1.1 Å, GeO₂ at 1.8 Å, GeO₂ at 2.9 Å", "Ag₂GeO₃ is chiral, and the search may have laid it in either hand"], "other_endings": [], "bonding": "shortest distance across 2.22 Å (O–Ca, the film's atom first); contacts within 1.17 times their covalent radii and 0.7 Å of both atoms' shortest: O–Ca 3.2 per nm² at 2.22–2.31 Å, Ag–F 4.8 per nm² at 2.32–2.35 Å", "structure": {"cell_A": [[3.837, 5.427, 0.0], [-7.675, 5.427, 0.0], [0.0, 0.0, 60.48]], "symbols": "Ca F F Ca F F Ca F F Ca F F Ca F F Ca F F Ca F F Ca F F Ca F F Ca F F Ca F F Ca F F Ca F F Ca F F Ca F F Ca F F Ca F F Ca F F Ca F F Ca F F Ca F F Ca F F Ca F F Ca F F Ca F F Ca F F Ca F F Ca F F Ca F F Ca F F Ag O Ag Ge O O O O Ge Ag O Ag Ag O Ag Ge O O O O Ge Ag O Ag Ag O Ag Ge O O O O Ge Ag O Ag Ag O Ag Ge O O O O Ge Ag O Ag Ag O Ag Ge O O O O Ge Ag O Ag Ag O Ag Ge O O O O Ge Ag O Ag Ag O Ag Ge O O O O Ge Ag O Ag Ag O Ag Ge O O O O Ge Ag O Ag Ag O Ag Ge O O O O Ge Ag O Ag Ag O Ag Ge O O O O Ge Ag O Ag", "substrate_atoms": 90, "positions_from_the_learned_potential_A": [[-1.92, 8.14, 7.83], [-3.83, 9.43, 7.65], [-3.83, 6.85, 7.64], [-3.84, 5.43, 9.5], [-1.92, 6.78, 9.6], [-5.75, 4.08, 9.6], [-1.92, 8.14, 11.52], [-3.84, 9.5, 11.49], [-3.84, 6.78, 11.49], [-3.84, 5.43, 13.42], [-1.92, 6.78, 13.42], [-5.76, 4.07, 13.42], [-1.92, 8.14, 15.33], [-3.84, 9.5, 15.33], [-3.84, 6.78, 15.33], [-3.84, 5.43, 17.25], [-1.92, 6.78, 17.25], [-5.76, 4.07, 17.25], [-1.92, 8.14, 19.17], [-3.84, 9.5, 19.17], [-3.84, 6.78, 19.17], [-3.83, 5.43, 21.08], [-1.92, 6.79, 21.07], [-1.93, 9.5, 21.12], [-1.94, 8.17, 23.05], [-3.89, 9.54, 23.03], [-3.7, 6.76, 23.05], [-3.81, 5.35, 24.92], [-1.82, 6.66, 25.33], [-2.08, 9.45, 24.98], [-5.75, 8.14, 7.83], [0.0, 4.0, 7.65], [0.0, 1.43, 7.64], [-7.67, 5.43, 9.5], [-5.75, 6.78, 9.6], [1.92, 4.08, 9.6], [-5.76, 8.14, 11.52], [0.0, 4.07, 11.49], [0.0, 1.35, 11.49], [0.0, 0.0, 13.42], [-5.76, 6.78, 13.42], [1.92, 4.07, 13.42], [-5.76, 8.14, 15.33], [0.0, 4.07, 15.33], [0.0, 1.36, 15.33], [-7.67, 5.43, 17.25], [-5.76, 6.78, 17.25], [1.92, 4.07, 17.25], [1.92, 2.71, 19.17], [0.0, 4.07, 19.17], [0.0, 1.36, 19.17], [3.83, 5.43, 21.07], [-5.73, 6.78, 21.14], [1.93, 4.06, 21.08], [-5.69, 8.1, 23.05], [0.1, 4.03, 22.99], [-0.02, 1.41, 22.97], [0.04, 0.17, 24.84], [-5.64, 6.68, 24.8], [1.97, 4.12, 25.25], [-1.92, 2.71, 7.83], [-3.83, 4.0, 7.65], [0.0, 6.85, 7.64], [0.0, 5.43, 9.5], [1.92, 6.78, 9.6], [-1.92, 4.08, 9.6], [-1.92, 2.71, 11.52], [-3.84, 4.07, 11.49], [0.0, 6.78, 11.49], [0.0, 5.43, 13.42], [1.92, 6.78, 13.42], [-1.92, 4.07, 13.42], [-1.92, 2.71, 15.33], [-3.84, 4.07, 15.33], [0.0, 6.78, 15.33], [0.0, 5.43, 17.25], [1.92, 6.78, 17.25], [-1.92, 4.07, 17.25], [-1.92, 2.71, 19.17], [-3.84, 4.07, 19.17], [-0.0, 6.78, 19.17], [-0.01, 5.42, 21.06], [1.89, 6.78, 21.11], [-1.92, 4.07, 21.13], [-1.96, 2.7, 23.02], [-3.88, 4.05, 23.03], [-0.13, 6.74, 23.03], [-0.02, 5.3, 24.79], [1.78, 6.69, 24.83], [-1.87, 4.05, 24.85], [-1.34, 6.42, 52.35], [-0.78, 4.43, 52.84], [1.5, 6.76, 51.66], [-0.32, 3.96, 51.27], [-4.02, 4.89, 51.09], [-2.6, 7.39, 50.84], [-3.34, 2.36, 49.94], [-1.41, 4.49, 49.93], [-3.13, 4.06, 49.77], [-1.54, 6.95, 49.03], [-3.68, 4.63, 48.21], [1.75, 6.88, 48.0], [-3.93, 6.78, 47.56], [-0.4, 6.3, 47.32], [-2.7, 3.76, 46.43], [-1.06, 6.7, 45.75], [-1.22, 8.48, 45.7], [-2.57, 5.92, 45.46], [-1.85, 2.92, 44.65], [0.07, 6.21, 44.46], [-2.04, 9.37, 44.39], [-3.65, 6.46, 43.7], [-1.47, 8.84, 42.83], [-3.08, 3.86, 42.66], [-1.29, 6.67, 42.14], [-0.96, 4.44, 41.98], [1.34, 6.98, 41.09], [-0.3, 4.04, 40.41], [-3.97, 4.97, 40.36], [-2.62, 7.52, 40.13], [-3.34, 2.39, 39.31], [-1.42, 4.53, 39.11], [-3.15, 4.08, 39.05], [-1.54, 6.99, 38.37], [-3.73, 4.61, 37.48], [1.72, 6.87, 37.31], [-3.9, 6.78, 36.81], [-0.4, 6.3, 36.64], [-2.7, 3.76, 35.75], [-1.06, 6.7, 35.07], [-1.22, 8.48, 35.02], [-2.57, 5.92, 34.78], [-1.85, 2.92, 33.97], [0.07, 6.21, 33.77], [-2.04, 9.37, 33.71], [-3.65, 6.46, 33.02], [-1.39, 8.76, 32.22], [-3.02, 3.86, 31.96], [-1.32, 6.62, 31.39], [-0.92, 4.4, 31.24], [1.37, 6.91, 30.46], [-0.27, 4.0, 29.65], [-3.91, 4.99, 29.81], [-2.59, 7.48, 29.3], [0.4, 7.83, 28.78], [-1.45, 4.47, 28.4], [-3.21, 4.1, 28.42], [-1.24, 6.72, 27.55], [-3.99, 4.6, 27.01], [1.63, 6.96, 27.14], [2.5, 3.71, 52.35], [-4.62, 7.14, 52.84], [-2.34, 9.47, 51.66], [-4.15, 6.67, 51.27], [-0.18, 2.18, 51.09], [1.23, 4.68, 50.84], [-7.18, 5.08, 49.94], [-5.24, 7.2, 49.93], [0.71, 1.35, 49.77], [2.3, 4.24, 49.03], [0.15, 1.92, 48.21], [-2.09, 9.59, 48.0], [-0.09, 4.07, 47.56], [-4.24, 9.01, 47.32], [-6.53, 6.47, 46.43], [2.78, 3.98, 45.75], [2.62, 5.76, 45.7], [1.27, 3.21, 45.46], [-5.69, 5.64, 44.65], [-3.77, 8.92, 44.46], [1.79, 6.66, 44.39], [0.18, 3.75, 43.7], [2.37, 6.13, 42.83], [0.76, 1.15, 42.66], [2.55, 3.96, 42.14], [-4.8, 7.15, 41.98], [-2.5, 9.69, 41.09], [-4.14, 6.76, 40.41], [-0.14, 2.26, 40.36], [1.21, 4.81, 40.13], [-7.18, 5.1, 39.31], [-5.26, 7.25, 39.11], [0.69, 1.37, 39.05], [2.3, 4.27, 38.37], [0.11, 1.89, 37.48], [-2.12, 9.58, 37.31], [-0.07, 4.06, 36.81], [-4.24, 9.01, 36.64], [-6.53, 6.47, 35.75], [2.78, 3.98, 35.07], [2.62, 5.76, 35.02], [1.27, 3.21, 34.78], [-5.69, 5.64, 33.97], [-3.77, 8.92, 33.77], [1.79, 6.66, 33.71], [0.18, 3.75, 33.02], [2.43, 6.11, 32.19], [0.8, 1.19, 31.9], [2.52, 3.97, 31.4], [-4.75, 7.19, 31.26], [-2.43, 9.61, 30.55], [-4.11, 6.77, 29.68], [-0.16, 2.22, 29.61], [1.25, 4.74, 29.35], [-3.43, 10.42, 28.89], [-5.31, 7.17, 28.43], [0.66, 1.21, 28.36], [2.4, 4.08, 27.51], [-0.02, 1.39, 26.81], [-2.35, 9.23, 27.27]], "relaxed_positions_A": [[-1.92, 8.14, 7.83], [-3.83, 9.43, 7.65], [-3.83, 6.85, 7.64], [-3.84, 5.43, 9.5], [-1.92, 6.78, 9.6], [-5.75, 4.08, 9.6], [-1.92, 8.14, 11.52], [-3.84, 9.5, 11.49], [-3.84, 6.78, 11.49], [-3.84, 5.43, 13.42], [-1.92, 6.78, 13.42], [-5.76, 4.07, 13.42], [-1.92, 8.14, 15.33], [-3.84, 9.5, 15.33], [-3.84, 6.78, 15.33], [-3.84, 5.43, 17.25], [-1.92, 6.78, 17.25], [-5.76, 4.07, 17.25], [-1.92, 8.14, 19.17], [-3.84, 9.5, 19.17], [-3.84, 6.78, 19.17], [-3.83, 5.43, 21.08], [-1.92, 6.78, 21.06], [-1.93, 9.49, 21.11], [-1.94, 8.16, 23.06], [-3.88, 9.53, 23.0], [-3.71, 6.76, 23.02], [-3.81, 5.35, 24.9], [-1.82, 6.68, 25.24], [-2.09, 9.45, 24.97], [-5.75, 8.14, 7.83], [0.0, 4.0, 7.65], [0.0, 1.43, 7.64], [-7.67, 5.43, 9.5], [-5.75, 6.78, 9.6], [1.92, 4.08, 9.6], [-5.76, 8.14, 11.52], [0.0, 4.07, 11.49], [0.0, 1.35, 11.49], [0.0, 0.0, 13.42], [-5.76, 6.78, 13.42], [1.92, 4.07, 13.42], [-5.76, 8.14, 15.33], [0.0, 4.07, 15.33], [0.0, 1.36, 15.33], [-7.67, 5.43, 17.25], [-5.76, 6.78, 17.25], [1.92, 4.07, 17.25], [1.92, 2.71, 19.17], [0.0, 4.07, 19.17], [0.0, 1.36, 19.17], [3.83, 5.43, 21.07], [-5.73, 6.78, 21.12], [1.93, 4.07, 21.07], [-5.69, 8.12, 23.05], [0.09, 4.03, 22.96], [-0.02, 1.41, 22.96], [0.04, 0.16, 24.82], [-5.64, 6.67, 24.76], [1.98, 4.1, 25.15], [-1.92, 2.71, 7.83], [-3.83, 4.0, 7.65], [0.0, 6.85, 7.64], [0.0, 5.43, 9.5], [1.92, 6.78, 9.6], [-1.92, 4.08, 9.6], [-1.92, 2.71, 11.52], [-3.84, 4.07, 11.49], [0.0, 6.78, 11.49], [0.0, 5.43, 13.42], [1.92, 6.78, 13.42], [-1.92, 4.07, 13.42], [-1.92, 2.71, 15.33], [-3.84, 4.07, 15.33], [0.0, 6.78, 15.33], [0.0, 5.43, 17.25], [1.92, 6.78, 17.25], [-1.92, 4.07, 17.25], [-1.92, 2.71, 19.17], [-3.84, 4.07, 19.17], [0.0, 6.78, 19.17], [-0.0, 5.42, 21.06], [1.89, 6.78, 21.09], [-1.92, 4.07, 21.11], [-1.96, 2.7, 23.01], [-3.89, 4.04, 23.01], [-0.1, 6.74, 23.0], [-0.02, 5.3, 24.76], [1.78, 6.68, 24.82], [-1.87, 4.07, 24.82], [-1.35, 6.44, 52.28], [-0.79, 4.45, 52.77], [1.49, 6.78, 51.59], [-0.33, 3.98, 51.2], [-4.03, 4.91, 51.02], [-2.61, 7.41, 50.77], [-3.35, 2.39, 49.87], [-1.42, 4.51, 49.86], [-3.14, 4.08, 49.7], [-1.55, 6.97, 48.96], [-3.7, 4.65, 48.14], [1.74, 6.9, 47.93], [-3.94, 6.8, 47.49], [-0.41, 6.32, 47.25], [-2.71, 3.78, 46.36], [-1.07, 6.72, 45.68], [-1.23, 8.5, 45.63], [-2.58, 5.95, 45.4], [-1.86, 2.95, 44.58], [0.05, 6.23, 44.39], [-2.05, 9.39, 44.32], [-3.67, 6.48, 43.64], [-1.48, 8.87, 42.76], [-3.09, 3.88, 42.59], [-1.3, 6.7, 42.07], [-0.97, 4.46, 41.91], [1.33, 7.0, 41.02], [-0.31, 4.06, 40.34], [-3.99, 5.0, 40.29], [-2.63, 7.55, 40.06], [-3.35, 2.41, 39.24], [-1.43, 4.55, 39.05], [-3.16, 4.1, 38.98], [-1.55, 7.01, 38.3], [-3.74, 4.63, 37.41], [1.71, 6.89, 37.24], [-3.91, 6.8, 36.74], [-0.41, 6.32, 36.57], [-2.71, 3.78, 35.68], [-1.07, 6.72, 35.0], [-1.23, 8.5, 34.95], [-2.58, 5.95, 34.71], [-1.86, 2.95, 33.9], [0.05, 6.23, 33.7], [-2.05, 9.39, 33.64], [-3.67, 6.48, 32.95], [-1.39, 8.79, 32.14], [-3.0, 3.89, 31.94], [-1.33, 6.66, 31.33], [-0.91, 4.45, 31.15], [1.37, 6.92, 30.41], [-0.27, 4.0, 29.58], [-3.88, 5.02, 29.78], [-2.62, 7.52, 29.17], [0.35, 7.84, 28.75], [-1.47, 4.42, 28.31], [-3.23, 4.1, 28.39], [-1.23, 6.64, 27.51], [-4.03, 4.61, 26.98], [1.61, 6.93, 27.16], [2.49, 3.73, 52.28], [-4.63, 7.16, 52.77], [-2.35, 9.5, 51.59], [-4.16, 6.69, 51.2], [-0.19, 2.2, 51.02], [1.22, 4.7, 50.77], [-7.19, 5.1, 49.87], [-5.25, 7.22, 49.86], [0.7, 1.37, 49.7], [2.29, 4.26, 48.96], [0.14, 1.94, 48.14], [-2.1, 9.61, 47.93], [-0.1, 4.09, 47.49], [-4.25, 9.03, 47.25], [-6.54, 6.49, 46.36], [2.76, 4.0, 45.68], [2.6, 5.78, 45.63], [1.25, 3.23, 45.4], [-5.7, 5.66, 44.58], [-3.78, 8.94, 44.39], [1.78, 6.68, 44.32], [0.17, 3.77, 43.64], [2.35, 6.15, 42.76], [0.75, 1.17, 42.59], [2.54, 3.98, 42.07], [-4.81, 7.17, 41.91], [-2.51, 9.71, 41.02], [-4.15, 6.78, 40.34], [-0.15, 2.28, 40.29], [1.2, 4.83, 40.06], [-7.19, 5.12, 39.24], [-5.27, 7.27, 39.05], [0.68, 1.39, 38.98], [2.29, 4.3, 38.3], [0.1, 1.91, 37.41], [-2.13, 9.6, 37.24], [-0.08, 4.08, 36.74], [-4.25, 9.03, 36.57], [-6.54, 6.49, 35.68], [2.76, 4.0, 35.0], [2.6, 5.78, 34.95], [1.25, 3.23, 34.71], [-5.7, 5.66, 33.9], [-3.78, 8.94, 33.7], [1.78, 6.68, 33.64], [0.17, 3.77, 32.95], [2.44, 6.14, 32.12], [0.83, 1.21, 31.89], [2.51, 4.01, 31.32], [-4.74, 7.24, 31.18], [-2.43, 9.62, 30.48], [-4.12, 6.79, 29.61], [-0.15, 2.23, 29.57], [1.22, 4.78, 29.22], [-3.46, 10.42, 28.83], [-5.32, 7.15, 28.35], [0.64, 1.21, 28.32], [2.39, 4.04, 27.43], [-0.05, 1.41, 26.77], [-2.37, 9.14, 27.25]], "largest_force_eV_per_A": 0.075}, "run_times": ["structure search with the learned potential PET-MAD and D3 (210 atoms): 530 s on 16 vCPUs (AMD EPYC).", "r²SCAN+rVV10 potentials and edges of a bulk crystal in our DFT code, 2 runs (3 to 24 atoms): 9 to 10 s each on 16 vCPUs (AMD EPYC, Intel Xeon).", "HSE06 band edges of a bulk crystal in our DFT code (3 atoms): 5 s on 16 vCPUs (Intel Xeon).", "HSE06 band edges of a bulk crystal in our DFT code (24 atoms): 21 s on 60 vCPUs (AMD EPYC).", "r²SCAN+rVV10 relaxation of a slab in our DFT code, 3 runs (90 to 210 atoms): 107 to 1,168 s each on 16 vCPUs (AMD EPYC).", "r²SCAN+rVV10 single point of a slab in our DFT code, 3 runs (90 to 210 atoms): 69 to 316 s each on 16 vCPUs (AMD EPYC)."]}